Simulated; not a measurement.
{"series": "incorporation of an adatom, as the top layers change (dopant: Si; crystal: Si; face: (001)-2×1; cover: none)", "what_changes": "the top layers", "about": "These values are gathered from the members' own records, and the series may have further members that aren't given here. A pair of members is compared in the methods that have both. The methods disagree on it if two put it in opposite orders, each by more than any stated margin, and it's otherwise too close to tell if one is within that margin. Signs are counted likewise. A percentage is null where the mean size is within the margin. Agreement between methods doesn't show that they're right.", "quantities": [{"quantity": "the incorporation energy, in eV", "methods_and_checks": ["Plane-wave PAW DFT on slabs in the DFT code, with no zero-point terms. A learned potential proposed the structures, r²SCAN+rVV10 converged them, and any other method is a single point on those. This sort of energy hasn't been checked against measurements. RPBE has no dispersion term, so can put a state that dispersion binds, as it does a large adsorbed molecule, far too high. The methods' agreement is therefore also counted without it."], "members": [{"member": "with its top layer of As", "r²SCAN+rVV10": -0.03, "HSE06-D3(BJ)": 0.09, "rev-vdW-DF2": 0.1, "RPBE": -0.06}, {"member": "with its top layer of Ge", "r²SCAN+rVV10": -0.28, "HSE06-D3(BJ)": -0.28, "rev-vdW-DF2": -0.29, "RPBE": -0.32}, {"member": "with its top layer of Sb", "note": "Its own record lists a doubt.", "r²SCAN+rVV10": -0.51, "HSE06-D3(BJ)": -0.26, "rev-vdW-DF2": -0.28, "RPBE": -0.46}], "agreement": {"margin": 0.03, "all methods but RPBE": {"on_each_member's_sign": {"agree": 2, "disagree": 0, "too_close_to_tell": 1}, "on_each_pair's_order": {"agree": 2, "disagree": 0, "too_close_to_tell": 1}}, "all methods": {"on_each_member's_sign": {"agree": 2, "disagree": 1}, "on_each_pair's_order": {"agree": 2, "disagree": 0, "too_close_to_tell": 1}}, "HSE06-D3(BJ) against r²SCAN+rVV10": {"on_each_member's_sign": {"agree": 2, "disagree": 0, "too_close_to_tell": 1}, "on_each_pair's_order": {"agree": 2, "disagree": 0, "too_close_to_tell": 1}, "mean_difference": 0.123, "mean_absolute_difference_as_percent_of_the_mean_size": 45.1, "mean_absolute_difference_in_changes_between_members_as_percent_of_their_mean_size": 52.1}, "rev-vdW-DF2 against r²SCAN+rVV10": {"on_each_member's_sign": {"agree": 2, "disagree": 0, "too_close_to_tell": 1}, "on_each_pair's_order": {"agree": 2, "disagree": 0, "too_close_to_tell": 1}, "mean_difference": 0.117, "mean_absolute_difference_as_percent_of_the_mean_size": 45.1, "mean_absolute_difference_in_changes_between_members_as_percent_of_their_mean_size": 50.0}, "RPBE against r²SCAN+rVV10": {"on_each_member's_sign": {"agree": 2, "disagree": 0, "too_close_to_tell": 1}, "on_each_pair's_order": {"agree": 3, "disagree": 0}, "mean_difference": -0.00667, "mean_absolute_difference_as_percent_of_the_mean_size": 14.6, "mean_absolute_difference_in_changes_between_members_as_percent_of_their_mean_size": 18.7}}}]}